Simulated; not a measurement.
{"material": "Fm-3m NiSi₂(111) on I4/mmm Bi₂O₂Te(101)", "family": "metals on semiconductors and insulators", "design": {"substrate": "Bi2O2Te", "film": "NiSi2", "fit": 1}, "method": "One abrupt interface between two stoichiometric slabs in vacuum, at 0 K, with the film strained to the substrate. Indices are on the axes of each space group's standard setting. Each crystal was relaxed beforehand in r²SCAN+rVV10 in VASP. The learned potential PET-MAD ranked its faces and endings, and with D3 chose the arrangement, and but for magnetic metals and some other magnets set the film's thinning and inner displacements and each slab's far face, which DFT holds as they are. r²SCAN+rVV10 in our DFT code (PAW, 480 eV, dipole correction) relaxed up to 6 Å on each side of the interface, and the same atoms of each slab alone, for up to three pairs of endings. The values are those of the pair with the highest work of separation less the cost of its two cuts, which is the potential's less what the bare slabs gain in DFT. Band edges are those of the unstrained bulk crystals in HSE06, plus any spin–orbit shift, lined up by the atoms' potentials in each slab's middle, and followed to the interface along any field there. The spin–orbit shifts of Bi₂O₂Te are HSE06's own, on that build. They're how far the whole zone's edges move, against the mean potential, when the coupling is turned on.", "check_against_measurements": {"summary": "The barriers were compared with published measurements on 249 pairs, whatever face was measured and with a pair's two barriers related by its measured gap, and were 0.45 eV off for electrons and 0.53 for holes (root mean square), with the largest misses on wide gaps. Their differences between two substrates under one metal beat predicting none, though for electrons only narrowly without the gaps of over 5 eV, but those between two metals on one substrate didn't: they were 0.44 eV off against 0.38, though 70% of those measured at 0.2 eV or more had the right sign. The works were compared with those of 62 pairs, mostly from liquid drops on ceramics or glass and then raised by 28% (the median by which the solid metals' calculated surface energies exceed their liquids' measured surface tensions), and were 0.76 J/m² too high on average, most of all on nitrides, SiC and diamond, and their differences were worse than predicting none (1.04 against 0.54 J/m²). The dipole is unchecked. Where two metals' barriers were calculated to differ by 0.65 eV or more, the measured difference was typically a third of that, so a ranking of metals is the calculation's, and may not hold in real contacts. The 25 electron barriers that were calculated at 0.6 eV or less, with 1.5 eV or more for holes, were 0.5 eV too low on average. About a fifth of the library was added after this comparison: most of its magnets, ordered alloys and semimetals, every crystal of over 24 atoms, and those with Pr, Nd or a noble gas. Eleven electron barriers with those metals, seven of them Cr's, were then 0.77 eV off, or 0.43 without Cr on BN, which was 2.2 eV too low. Three more were stopped unfinished.", "properties": {"electron barrier": {"bar": "missed, with an error in a change of substrate of 0.63 eV, against a bar of 0.40 and 1.31 for predicting no change", "least_change_taken_as_resolved": "0.65 eV"}, "hole barrier": {"bar": "missed, with an error in a change of substrate of 0.80 eV, against a bar of 0.40 and 1.71 for predicting no change", "least_change_taken_as_resolved": "0.8 eV"}}, "failed": {"a barrier's change between two metals on one substrate": "an error of 0.44 eV, against a bar of 0.40 and 0.38 for predicting no change", "work of separation": "an error in a change of 1.04 J/m², against a bar of 0.45 and 0.54 for predicting no change"}}, "known_limit": "Against measurements of liquid metals on crystals with a gap, this method's works of separation did worse than predicting no change. They are those of ideal, clean faces, and can be many times the measured ones, above all on diamond, SiC and nitrides. Our DFT code often warns that a k-mesh, which is shifted off Γ, lacks the crystal's symmetry. For 107 bulk crystals with that warning, the HSE06 gaps were within 0.1 eV of VASP's. Its effect on the slabs is untested.", "warnings": ["Nothing tests how far the two crystals would react in time, or whether this interface could be grown. Other faces, endings or oxygen contents can give very different values."], "caution": "Some of these results are doubtful; see the notes after them.", "substrate": {"formula": "Bi2O2Te", "space_group": "I4/mmm", "lattice_lengths_A": [3.98, 3.98, 12.696], "face": "(101)", "cells_in_the_ending": 1, "outer_planes_before_relaxing": "Bi, O at 0.4 Å, Te at 1.3 Å, O at 2.3 Å", "on_the_relaxed_bare_face": "each element's outermost atom lies at a depth of 0.0 Å for Bi, 0.2 Å for O and 0.9 Å for Te", "hse06_gap_eV": 0.1, "r2scan_rvv10_gap_without_spin_orbit_coupling_eV": 0.18, "spin_orbit_coupling_included": true, "bare_ionisation_energy_eV": 4.17, "bare_electron_affinity_eV": 4.07}, "film": {"formula": "NiSi2", "space_group": "Fm-3m", "lattice_lengths_A": [5.375, 5.375, 5.375], "face": "(111)", "cells_in_the_ending": 1, "outer_planes_before_relaxing": "Si, Ni at 0.8 Å, Si at 1.6 Å", "on_the_relaxed_bare_face": "each element's outermost atom lies at a depth of 0.0 Å for Si and 0.7 Å for Ni", "note": "The lattice lengths are the unstrained crystal's, and the bare levels the strained film's.", "bare_work_function_eV": 4.81}, "fit": "4 cells of NiSi₂(111) on 2 of Bi₂O₂Te(101), with [10-1] along [010], in 53.0 Å² and 108 atoms; the film is strained by +4.7% and +1.1% in the plane and −1.6% along its normal", "values": {"electron_barrier_eV": null, "hole_barrier_eV": null, "work_of_separation_J_per_m2": 1.07, "shortest_distance_across_A": 1.65, "interface_dipole_eV": null}, "standard_errors": {"electron_barrier_eV": null, "hole_barrier_eV": null, "interface_dipole_eV": null}, "definitions": {"electron_barrier_eV": "The substrate's conduction edge less the Fermi level.", "hole_barrier_eV": "The Fermi level less the substrate's valence edge.", "work_of_separation_J_per_m2": "The energy to part the interface into two relaxed slabs, with the film still strained.", "shortest_distance_across_A": "The shortest distance between an atom of the substrate and one of the film.", "interface_dipole_eV": "How far joining raises the film's levels against the substrate's, from where a common vacuum level puts them.", "standard_errors": "Rough allowances for tied endings, a field in a slab, charge in r²SCAN's bands or a semimetal's gap on the k-mesh. They aren't statistical, and leave out the method's own error."}, "search": ["the learned potential PET-MAD, with D3's dispersion, relaxed 32 placings, and has a work of separation of 1.22 J/m² for this one", "Bi₂O₂Te ends, before relaxing and in one cell of its face, in Bi, O at 0.4 Å, Te at 1.3 Å, O at 2.3 Å", "NiSi₂ ends, before relaxing and in one cell of its face, in Si, Ni at 0.8 Å, Si at 1.6 Å"], "other_endings": [], "bonding": "shortest distance across 1.65 Å (Si–O, the film's atom first); contacts within 1.17 times their covalent radii and 0.7 Å of both atoms' shortest: Si–O 1.9 per nm² at 1.65 Å, Si–Te 1.9 per nm² at 2.64 Å, Si–Bi 3.8 per nm² at 2.77–2.88 Å, Ni–Bi 1.9 per nm² at 2.97 Å", "structure": {"cell_A": [[3.98, 0.0, 0.0], [0.0, 13.305, 0.0], [0.0, 0.0, 48.0]], "symbols": "Bi O Te O Bi Bi O Te O Bi Bi O Te O Bi Bi O Te O Bi Bi O Te O Bi Bi O Te O Bi Bi O Te O Bi Bi O Te O Bi Bi O Te O Bi Bi O Te O Bi Bi O Te O Bi Bi O Te O Bi Si Ni Si Si Ni Si Si Ni Si Si Ni Si Si Ni Si Si Ni Si Si Ni Si Si Ni Si Si Ni Si Si Ni Si Si Ni Si Si Ni Si Si Ni Si Si Ni Si Si Ni Si Si Ni Si", "substrate_atoms": 60, "positions_from_the_learned_potential_A": [[3.97, 1.5, 6.91], [1.99, 2.65, 7.17], [0.0, 5.94, 7.84], [3.98, 2.26, 8.96], [1.99, 3.42, 9.19], [3.98, 0.48, 10.51], [1.99, 1.7, 10.82], [0.0, 4.76, 11.75], [0.0, 1.14, 12.7], [1.99, 2.31, 13.07], [1.99, 6.02, 14.23], [1.99, 0.54, 14.6], [0.0, 3.57, 15.55], [1.99, 6.6, 16.5], [1.99, 1.12, 16.87], [1.99, 4.83, 18.03], [0.0, 6.0, 18.4], [0.0, 2.38, 19.35], [1.99, 5.41, 20.3], [0.0, 6.58, 20.66], [1.99, 3.64, 21.83], [0.0, 4.81, 22.19], [3.97, 1.21, 23.07], [1.99, 4.32, 24.05], [3.98, 5.39, 24.35], [1.99, 2.52, 25.65], [0.0, 3.65, 25.77], [0.0, 0.1, 26.84], [1.99, 3.42, 27.6], [3.98, 4.47, 27.99], [1.98, 8.15, 6.91], [3.98, 9.3, 7.17], [1.99, 12.59, 7.84], [1.99, 8.91, 8.96], [3.98, 10.07, 9.19], [1.99, 7.13, 10.51], [0.0, 8.35, 10.82], [1.99, 11.41, 11.75], [1.99, 7.79, 12.7], [0.0, 8.96, 13.07], [3.98, 12.67, 14.23], [0.0, 7.19, 14.6], [1.99, 10.22, 15.55], [0.0, 13.25, 16.5], [0.0, 7.77, 16.87], [3.98, 11.48, 18.03], [1.99, 12.66, 18.4], [1.99, 9.03, 19.35], [0.0, 12.06, 20.3], [1.99, 13.23, 20.66], [3.98, 10.29, 21.83], [1.99, 11.47, 22.19], [1.99, 7.91, 23.4], [0.0, 10.87, 24.09], [1.99, 12.08, 24.48], [0.0, 9.27, 25.63], [1.99, 10.37, 25.95], [2.0, 7.15, 27.91], [0.0, 10.42, 28.99], [1.99, 11.73, 28.45], [1.99, 9.06, 41.09], [1.99, 11.29, 40.36], [0.0, 10.2, 39.69], [2.0, 11.26, 38.08], [0.01, 10.17, 37.34], [2.0, 9.08, 36.63], [0.0, 10.16, 35.03], [1.99, 9.07, 34.32], [1.99, 11.31, 33.64], [2.0, 9.04, 31.94], [1.99, 11.29, 31.41], [0.0, 10.18, 30.61], [0.0, 5.73, 41.09], [0.0, 7.97, 40.36], [1.99, 6.88, 39.69], [0.01, 7.94, 38.08], [2.0, 6.84, 37.34], [0.01, 5.76, 36.63], [1.99, 6.84, 35.03], [0.0, 5.75, 34.32], [0.0, 7.98, 33.61], [0.0, 5.74, 31.94], [0.0, 7.97, 31.37], [1.99, 6.92, 30.48], [1.99, 2.41, 41.09], [1.99, 4.64, 40.36], [0.0, 3.55, 39.69], [2.0, 4.61, 38.08], [0.01, 3.52, 37.34], [2.0, 2.43, 36.63], [0.0, 3.52, 35.03], [1.99, 2.43, 34.32], [1.99, 4.67, 33.6], [1.99, 2.45, 31.95], [1.99, 4.69, 31.35], [0.0, 3.55, 30.61], [0.0, 12.38, 41.09], [0.0, 1.31, 40.36], [1.99, 0.22, 39.69], [0.01, 1.28, 38.08], [2.0, 0.19, 37.34], [0.01, 12.41, 36.63], [1.99, 0.2, 35.03], [0.0, 12.4, 34.33], [0.0, 1.33, 33.62], [0.0, 12.42, 31.98], [3.98, 1.34, 31.36], [1.99, 0.24, 30.6]], "relaxed_positions_A": [[3.97, 1.5, 6.91], [1.99, 2.65, 7.17], [0.0, 5.94, 7.84], [3.98, 2.26, 8.96], [1.99, 3.42, 9.19], [3.98, 0.48, 10.51], [1.99, 1.7, 10.82], [0.0, 4.76, 11.75], [0.0, 1.14, 12.7], [1.99, 2.31, 13.07], [1.99, 6.02, 14.23], [1.99, 0.54, 14.6], [0.0, 3.57, 15.55], [1.99, 6.6, 16.5], [1.99, 1.12, 16.87], [1.99, 4.83, 18.03], [0.0, 6.0, 18.4], [0.0, 2.38, 19.35], [1.99, 5.41, 20.3], [0.0, 6.58, 20.66], [1.99, 3.64, 21.83], [0.0, 4.81, 22.19], [3.98, 1.2, 23.05], [1.99, 4.33, 24.05], [3.98, 5.39, 24.36], [1.99, 2.53, 25.69], [-0.0, 3.65, 25.76], [0.0, 0.12, 26.89], [1.99, 3.43, 27.63], [3.98, 4.51, 28.03], [1.98, 8.15, 6.91], [3.98, 9.3, 7.17], [1.99, 12.59, 7.84], [1.99, 8.91, 8.96], [3.98, 10.07, 9.19], [1.99, 7.13, 10.51], [0.0, 8.35, 10.82], [1.99, 11.41, 11.75], [1.99, 7.79, 12.7], [0.0, 8.96, 13.07], [3.98, 12.67, 14.23], [0.0, 7.19, 14.6], [1.99, 10.22, 15.55], [0.0, 13.25, 16.5], [0.0, 7.77, 16.87], [3.98, 11.48, 18.03], [1.99, 12.66, 18.4], [1.99, 9.03, 19.35], [0.0, 12.06, 20.3], [1.99, 13.23, 20.66], [3.98, 10.29, 21.83], [1.99, 11.47, 22.19], [1.99, 7.92, 23.32], [0.0, 10.87, 24.09], [1.99, 12.08, 24.49], [0.0, 9.24, 25.63], [1.99, 10.35, 25.96], [1.99, 7.15, 27.83], [0.0, 10.36, 28.93], [1.99, 11.65, 28.41], [1.99, 8.99, 41.1], [1.99, 11.22, 40.38], [-0.0, 10.13, 39.71], [1.99, 11.2, 38.1], [0.0, 10.1, 37.35], [1.99, 9.01, 36.64], [0.0, 10.14, 35.02], [1.99, 9.06, 34.31], [1.99, 11.29, 33.6], [1.99, 9.04, 31.89], [1.99, 11.29, 31.36], [0.0, 10.16, 30.57], [-0.0, 5.66, 41.1], [-0.0, 7.9, 40.38], [1.99, 6.81, 39.71], [0.0, 7.87, 38.1], [1.99, 6.78, 37.35], [0.0, 5.69, 36.64], [1.99, 6.82, 35.03], [0.0, 5.72, 34.34], [0.0, 7.95, 33.59], [0.0, 5.74, 31.94], [0.0, 7.96, 31.35], [1.99, 6.92, 30.45], [1.99, 2.34, 41.1], [1.99, 4.57, 40.38], [-0.0, 3.48, 39.71], [1.99, 4.54, 38.1], [0.0, 3.45, 37.35], [1.99, 2.36, 36.64], [0.0, 3.49, 35.04], [1.99, 2.42, 34.31], [1.99, 4.66, 33.58], [1.99, 2.43, 31.94], [1.99, 4.68, 31.32], [0.0, 3.56, 30.63], [-0.0, 12.32, 41.1], [-0.0, 1.24, 40.38], [1.99, 0.15, 39.71], [0.0, 1.22, 38.1], [1.99, 0.12, 37.35], [0.0, 12.34, 36.64], [1.99, 0.18, 35.03], [0.0, 12.39, 34.32], [0.0, 1.32, 33.58], [0.0, 12.39, 31.93], [3.98, 1.33, 31.33], [1.99, 0.25, 30.56]], "largest_force_eV_per_A": 0.029}, "notes_on_the_results": {"warnings": ["Spin–orbit coupling may close or invert Bi₂O₂Te's gap, so its edges may be out by a few tenths of an eV.", "The Fermi level has reached r²SCAN's own conduction band, whose carriers hold it back, so the barriers are less sure. The edges are read just behind the relaxed atoms.", "The joined cell has rearranged, moving an atom of O in Bi₂O₂Te by 1.2 Å, and another search could end elsewhere.", "The comparison with measurements had no search of the whole zone, and took every spin–orbit shift from r²SCAN, so it doesn't test how the edges of Bi₂O₂Te are found here."], "why_null": "Values of electron_barrier_eV, hole_barrier_eV and interface_dipole_eV that aren't known to be sound are left out."}, "run_times": ["structure search with the learned potential PET-MAD and D3 (108 atoms): 251 s on 16 vCPUs (AMD EPYC).", "r²SCAN+rVV10 potentials and edges of a bulk crystal in our DFT code (5 atoms): 5 s on 16 vCPUs (Intel Xeon).", "HSE06 band edges of a bulk crystal in our DFT code (5 atoms): 6 s on 16 vCPUs (AMD EPYC).", "r²SCAN+rVV10 relaxation of a slab in our DFT code, 3 runs (48 to 108 atoms): 41 to 213 s each on 16 vCPUs (AMD EPYC).", "r²SCAN+rVV10 single point of a slab in our DFT code, 3 runs (48 to 108 atoms): 43 to 321 s each on 16 vCPUs (AMD EPYC).", "HSE06 band edges of Bi₂O₂Te, at listed points and over the zone, in our DFT code (5 atoms): 12 s on 16 vCPUs (AMD EPYC).", "HSE06 band edges of Bi₂O₂Te over the zone, without and with spin–orbit coupling, each started from r²SCAN, in our DFT code (5 atoms): 234 s on 16 vCPUs (Intel Xeon)."]}